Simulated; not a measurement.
{"title": "Ordered monolayers of R–COOH (R = octyl) on bare Ru(10-10)", "method": "Plane-wave PAW DFT in VASP 6.6.1, at 0 K with no vibrations. rev-vdW-DF2 relaxed the structures, and r²SCAN+rVV10, optB88-vdW and BEEF-vdW are single points on those. The three vdW-DFs use VASP's recommended PAW datasets at 500 eV, and r²SCAN+rVV10 harder ones at 600 eV. The single points have real-space projectors, a dipole correction and on a metal a finer mesh of k-points than the relaxations. Smearing is Gaussian, of 0.15 eV on a metal and otherwise 0.03, and energies are extrapolated to none. At each density, rigid molecules with extended chains were packed from random starts, the learned potential PET-MAD-S with D3 relaxed and varied the best of those, and DFT relaxed the lowest few. The free molecule is the lowest of up to four conformers, with its chain extended.", "known_errors": "This kind of calculation missed our marks against measured monolayers, each of which was compared at its measured density, or else at the one with the lowest energy per molecule. For 33 layers the change of work function was off by 0.5 to 0.6 eV (69 to 87%, by the functional), mostly too negative, which is about as poor as guessing one value. Only 8 of those were measured from a clean face, and there rev-vdW-DF2 was off by 0.4 eV (56%). The tilts of 22 were off by 23° (109%), mostly too large. The thicknesses of 13 were off by 18%, and the densities of 18 by 19%, both mostly too small. The energies are unchecked. A second, harder search of 55 random layers found a packing over 0.1 eV lower for 3 of them, by up to 0.3 eV (16%). It moved their changes of work function, which depend strongly on the packing, by about 0.14 eV (12%) on average, and by up to 1.6 eV. Finer k-points moved 16 layers' energies by at most 0.02 eV (0.3% on average). The layer is a perfect crystal with at most three molecules in its cell, on a flat face. So small a cell can space the heads unevenly, which overstates a layer's crowding. A real layer has disordered chains, domains and pinholes, and may rebuild the face, as thiolates do on Cu, Ag and Au by binding adatoms. The search started from the stated form of the head, with acidic protons free to move, so another form may be lower. No barrier to forming the layer, or to its falling apart, was calculated. The energies leave out the entropy that a gas loses on binding, and any solvent, so they don't by themselves say which density forms. ", "face": {"name": "bare Ru(10-10)", "made": "The slab was cut from the bulk crystal, with 8 atomic layers. The lowest 4 are held at the bulk's places. It keeps the lattice constants of r²SCAN+rVV10, and was relaxed again in each layer's own cell.", "caveat": "In r²SCAN+rVV10 this slab is slightly lower with weak magnetic moments, which are probably an artefact of the functional. The values here are with no spin."}, "molecule": {"formula": "C₉H₁₈O₂", "smiles": "OC(=O)CCCCCCCC", "R": "octyl"}, "equation": "R–COOH → RCOO* + ½ H₂", "notation": "* marks what is on the face, and a negative energy is downhill from the clean face and the gas. A tilt is from the face's normal, and the thickness runs from the clean face's highest atom to each molecule's highest, both other than H, and is averaged over the cell's molecules. The change of work function is that of the vacuum level over the face, against that under the slab.", "layers": [{"molecules_per_nm²": 4.36, "area_per_molecule_Å²": 22.9, "molecules_in_the_cell": 1, "k_points": "9×9", "energy_of_the_equation_per_molecule_eV": {"rev-vdW-DF2": -2.44, "r²SCAN+rVV10": -2.58, "optB88-vdW": -2.79, "BEEF-vdW": -2.07}, "energy_per_area_in_rev-vdW-DF2_eV_per_nm²": -10.6, "change_of_work_function_eV": {"rev-vdW-DF2": -1.41, "r²SCAN+rVV10": -1.37, "optB88-vdW": -1.37, "BEEF-vdW": -1.21}, "work_function_of_the_clean_slab_eV": {"rev-vdW-DF2": 5.04, "r²SCAN+rVV10": 4.83, "optB88-vdW": 5.05, "BEEF-vdW": 4.96}, "tilt_of_each_tail_degrees": [41], "thickness_Å": 10.5, "gauche_bonds_within_the_cell's_tails": 0, "each_molecule's_bonds_to_the_face_Å": ["O–Ru 2.06, O–Ru 2.07"], "packings_relaxed_with_the_potential": 80, "DFT's_other_packings_above_it_eV_per_molecule": [0.01, 0.01]}, {"molecules_per_nm²": 3.49, "area_per_molecule_Å²": 28.7, "molecules_in_the_cell": 2, "k_points": "5×7", "energy_of_the_equation_per_molecule_eV": {"rev-vdW-DF2": -2.37, "r²SCAN+rVV10": -2.52, "optB88-vdW": -2.71, "BEEF-vdW": -2.01}, "energy_per_area_in_rev-vdW-DF2_eV_per_nm²": -8.3, "change_of_work_function_eV": {"rev-vdW-DF2": -1.23, "r²SCAN+rVV10": -1.2, "optB88-vdW": -1.19, "BEEF-vdW": -1.06}, "work_function_of_the_clean_slab_eV": {"rev-vdW-DF2": 5.03, "r²SCAN+rVV10": 4.83, "optB88-vdW": 5.04, "BEEF-vdW": 4.95}, "tilt_of_each_tail_degrees": [53, 53], "thickness_Å": 8.9, "gauche_bonds_within_the_cell's_tails": 0, "each_molecule's_bonds_to_the_face_Å": ["O–Ru 2.06, O–Ru 2.07", "O–Ru 2.06, O–Ru 2.08"], "packings_relaxed_with_the_potential": 80, "DFT's_other_packings_above_it_eV_per_molecule": [0.0, 0.15]}], "between_the_densities": {"molecules_per_nm²_with_the_lowest_energy_per_molecule": {"rev-vdW-DF2": 4.36, "r²SCAN+rVV10": 4.36, "optB88-vdW": 4.36, "BEEF-vdW": 4.36}, "one_density_is_within_0.05_eV_of_the_lowest_in_every_method": true, "energy_of_each_added_molecule_eV": {"from 3.49 to 4.36 per nm²": {"rev-vdW-DF2": -2.7, "r²SCAN+rVV10": -2.9, "optB88-vdW": -3.1, "BEEF-vdW": -2.3}}, "note": "An added molecule's energy is a small difference between two layers, which magnifies their errors several times."}, "structure_of_one_layer": {"molecules_per_nm²": 4.36, "cell_Å": [[-2.697, 4.252, 0.0], [-2.697, -4.252, 0.0], [0.0, 0.0, 42.0]], "atoms_Å": ["Ru -2.70 -3.19 1.00 held", "Ru -1.35 -1.06 1.78 held", "Ru -4.05 1.06 3.34 held", "Ru -2.70 3.19 4.11 held", "Ru -2.70 1.07 5.72", "Ru -4.05 -1.07 6.51", "Ru -1.35 1.03 8.01", "Ru -2.70 -1.03 8.78", "Ru -2.70 1.06 1.00 held", "Ru -4.05 -1.06 1.78 held", "Ru -1.35 1.06 3.34 held", "Ru -2.70 -1.06 4.11 held", "Ru -2.70 -3.18 5.72", "Ru -1.35 -1.07 6.49", "Ru -4.05 1.05 8.02", "Ru -2.69 3.22 8.79", "O -2.91 -1.45 10.79", "C -4.03 -1.71 11.34", "O -5.17 -1.45 10.81", "C -4.04 -2.40 12.68", "C -2.65 -2.65 13.27", "C -2.73 -3.38 14.61", "C -1.36 -3.64 15.24", "C -1.43 -4.36 16.58", "C -0.07 -4.62 17.22", "C -0.15 -5.32 18.57", "C 1.22 -5.56 19.20", "H -4.68 -1.83 13.37", "H -4.56 -3.37 12.51", "H -2.05 -3.23 12.55", "H -2.12 -1.69 13.40", "H -3.26 -4.35 14.47", "H -3.35 -2.80 15.32", "H -0.83 -2.68 15.37", "H -0.73 -4.23 14.54", "H -2.06 -3.77 17.28", "H -1.96 -5.33 16.45", "H 0.56 -5.22 16.53", "H 0.46 -3.65 17.34", "H -0.78 -4.72 19.26", "H -0.67 -6.29 18.45", "H 1.74 -4.61 19.39", "H 1.87 -6.16 18.54", "H 1.15 -6.09 20.16"]}, "run_times": ["rev-vdW-DF2 relaxation of a molecule in VASP, with the learned potential PET-MAD-S choosing the steps, 2 runs (29 atoms): 282 to 550 s each on 32 vCPUs (AMD EPYC, Intel Xeon).", "single points of a molecule in VASP, in rev-vdW-DF2, optB88-vdW, BEEF-vdW (29 atoms): 417 s on 32 vCPUs (AMD EPYC).", "single points of a molecule in VASP, in r²SCAN+rVV10 (29 atoms): 352 s on 32 vCPUs (AMD EPYC).", "rev-vdW-DF2 relaxation of a molecule in VASP, with the learned potential PET-MAD-S choosing the steps (2 atoms): 160 s on 8 vCPUs (AMD EPYC).", "single points of a molecule in VASP, in rev-vdW-DF2, optB88-vdW, BEEF-vdW (2 atoms): 206 s on 8 vCPUs (AMD EPYC).", "single points of a molecule in VASP, in r²SCAN+rVV10 (2 atoms): 183 s on 8 vCPUs (AMD EPYC).", "search over packings with the learned potential PET-MAD-S and D3 (44 atoms): 228 s on 16 vCPUs (AMD EPYC).", "rev-vdW-DF2 relaxation in VASP, with the learned potential PET-MAD-S choosing the steps, 9 runs (16 to 44 atoms): 984 to 3,657 s each on 16 vCPUs (AMD EPYC, Intel Xeon).", "single points in VASP, in rev-vdW-DF2, optB88-vdW, BEEF-vdW, 6 runs (16 to 44 atoms): 3,137 to 18,435 s each on 16 vCPUs (AMD EPYC, Intel Xeon).", "single points in VASP, in r²SCAN+rVV10, 4 runs (16 to 96 atoms): 2,535 to 18,296 s each on 32 vCPUs (AMD EPYC, Intel Xeon).", "single points in VASP, in rev-vdW-DF2, with spin (44 atoms): 1,349 s on 16 vCPUs (AMD EPYC).", "search over packings with the learned potential PET-MAD-S and D3 (96 atoms): 596 s on 32 vCPUs (AMD EPYC).", "rev-vdW-DF2 relaxation in VASP, with the learned potential PET-MAD-S choosing the steps, 3 runs (96 atoms): 3,337 to 11,781 s each on 32 vCPUs (AMD EPYC).", "single points in VASP, in rev-vdW-DF2, optB88-vdW, BEEF-vdW, 2 runs (96 atoms): 9,220 to 9,269 s each on 32 vCPUs (AMD EPYC, Intel Xeon).", "single points in VASP, in rev-vdW-DF2, with spin (96 atoms): 3,371 s on 32 vCPUs (AMD EPYC)."]}